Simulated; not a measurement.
{"series": "Adsorption of NHx on Ru(0001), with a quarter layer of O in hcp hollows (2×2), beyond DFT", "what_changes": "the number of H", "about": "These values are gathered from the members' own records, and the series may have further members that aren't given here. A pair of members is compared in the methods that have both. The methods disagree on it if two put it in opposite orders, each by more than any stated margin, and it's otherwise too close to tell if one is within that margin. Signs are counted likewise. A percentage is null where the mean size is within the margin. Agreement between methods doesn't show that they're right.", "quantities": [{"quantity": "adsorption energy, in eV", "methods_and_checks": ["Plane-wave PAW DFT, with one adsorbate in a periodic slab's cell. A learned potential proposed the poses, r²SCAN+rVV10 relaxed the best, and the other functionals took its lowest structure, which they relaxed again on metals and left as it was elsewhere, so another form may be lower in them. Each value is for the lowest structure found in which the adsorbate stays whole, counted from the clean slab and the free adsorbate, and is negative for binding. A member that reacted in every start, or in effect in its lowest structure, is missing. Reactions weren't searched for and no barrier was calculated, so a member with no remark on a lower product may be only metastable too. Members can also differ in their cell, as each one's coverage shows, and unlike surfaces in their slab's thickness and in how fully they're ended. The methods beyond DFT are single points on r²SCAN+rVV10's structures. The RPA takes the whole slab and PBEsol's orbitals, and rSE adds renormalised single excitations. A CCSD(T)-corrected value is RPA+rSE's on the slab, or failing that r²SCAN+rVV10's, plus CCSD(T)'s difference from it on a capped cluster."], "members": [{"member": "N", "note": "1.0 per nm²; N bonded to the surface's Ru at 1.87 Å; in r²SCAN+rVV10 its class is unchecked against measurements; in RPA its class is unchecked against measurements", "RPA": -4.92, "r²SCAN+rVV10": -5.31, "rev-vdW-DF2": -5.65, "vdW-DF2": -5.07, "RPBE": -5.13}, {"member": "NH2", "note": "1.0 per nm²; N bonded to the surface's Ru at 2.07 Å; in r²SCAN+rVV10 its class is unchecked against measurements; in RPA its class is unchecked against measurements", "RPA": -2.83, "r²SCAN+rVV10": -3.06, "rev-vdW-DF2": -3.14, "vdW-DF2": -2.53, "RPBE": -2.41}, {"member": "NH3", "note": "1.0 per nm²; N bonded to the surface's Ru at 2.18 Å; in r²SCAN+rVV10 its class is unchecked against measurements; in RPA its class is unchecked against measurements", "RPA": -1.46, "r²SCAN+rVV10": -1.65, "rev-vdW-DF2": -1.51, "vdW-DF2": -1.2, "RPBE": -0.92}], "agreement": {"margin": 0.05, "all methods": {"on_each_member's_sign": {"agree": 3, "disagree": 0}, "on_each_pair's_order": {"agree": 3, "disagree": 0}}, "r²SCAN+rVV10 against RPA": {"on_each_member's_sign": {"agree": 3, "disagree": 0}, "on_each_pair's_order": {"agree": 3, "disagree": 0}, "mean_difference": -0.27, "mean_absolute_difference_as_percent_of_the_mean_size": 8.8, "mean_absolute_difference_in_changes_between_members_as_percent_of_their_mean_size": 5.8}, "rev-vdW-DF2 against RPA": {"on_each_member's_sign": {"agree": 3, "disagree": 0}, "on_each_pair's_order": {"agree": 3, "disagree": 0}, "mean_difference": -0.363, "mean_absolute_difference_as_percent_of_the_mean_size": 11.8, "mean_absolute_difference_in_changes_between_members_as_percent_of_their_mean_size": 19.7}, "vdW-DF2 against RPA": {"on_each_member's_sign": {"agree": 3, "disagree": 0}, "on_each_pair's_order": {"agree": 3, "disagree": 0}, "mean_difference": 0.137, "mean_absolute_difference_as_percent_of_the_mean_size": 7.7, "mean_absolute_difference_in_changes_between_members_as_percent_of_their_mean_size": 13.0}, "RPBE against RPA": {"on_each_member's_sign": {"agree": 3, "disagree": 0}, "on_each_pair's_order": {"agree": 3, "disagree": 0}, "mean_difference": 0.25, "mean_absolute_difference_as_percent_of_the_mean_size": 12.7, "mean_absolute_difference_in_changes_between_members_as_percent_of_their_mean_size": 21.7}}}]}